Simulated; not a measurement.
{"property": "nucleation of a metal on a surface: a small cluster, flat against heaped", "metal": "In", "atoms": 6, "substrate": "bare C54-TiSi₂(001)", "series": ["In clusters on bare C54-TiSi₂(001), by the number of atoms", "Clusters of 6 atoms on bare C54-TiSi₂(001), by the metal", "Clusters of 6 In atoms, by the substrate"], "slab": "The slab was cut from the bulk crystal, with 4 atomic layers. The lowest 2 are held at the bulk's places. Its cell has 96 atoms. This four-layer slab takes a slight (2×1) distortion, which is calculated and not a measured one. This clean face is only metastable. ", "method": "Plane-wave PAW DFT, with a dipole correction, a 3×3 k-mesh and 0.15 eV of Gaussian smearing, from which the energies are extrapolated to none. r²SCAN+rVV10 (cutoff 450 eV) chose the structures. RPBE (420 eV) and PBEsol (420 eV) relaxed those again wherever they give a value, with no wider search. All are on r²SCAN+rVV10's lattice. In the DFT code each final energy had a search for lower electronic states with collinear spins, which doesn't try every magnetic order. There is no spin–orbit, zero-point or thermal term, and no vibrations were calculated. The free atom is in each method's lowest state, which needn't be the real atom's.", "search": "The learned potentials PET-MAD-S v1.6.0 and PET-OMat-S v1.0.0 (with D3) and a third one relaxed 530 random, grown and altered starts, and any that split or came within 4.3 Å of its periodic image was dropped. r²SCAN+rVV10 at 450 eV on a 2×2 k-mesh shifted off Γ began to relax 26 of their low structures, and went on with 8, of which 4 had the full settings. A potential also chose some of the relaxations' steps, but every structure here ends on DFT's own forces (at most 0.06 eV/Å, or 0.08 in the other relaxed methods).", "definitions": "A cluster is heaped if an atom sits on top of others, or stands over 1.2 Å above one and clearly further from the slab, so an upright one counts. Any other is called flat, and can be tilted, puckered or even three-dimensional. Either may be a saddle. One under which a bond of the slab has parted counts apart, as reacted. Reactions, alloying and defects weren't searched for. But for their difference, the energies are of the lower of flat and heaped, and a positive binding is a gain.", "known_errors": "This method missed our own marks against measurements. In r²SCAN+rVV10, dimers' binding on metals had a median error of 47% (0.09 eV; always guessing the measured median gives 34%), too strong in 6 of 14, with the right sign in 10 of 11 changes over 0.1 eV. Lone atoms' binding, nearly all on metals, had a median error of 26% (0.53 eV; always guessing the measured median gives 15%), too strong in 21 of 26, with the right sign in 48 of 62 changes over 0.1 eV. Whether the flat cluster of six is the lower gave the observed wetting in 50 of 59 pairs, and wrongly said 'wets' in 9 and 'does not wet' in 0, while guessing that metals alone are wetted gets 50. No nitride, silica or passivated face was among these. A search of twice the effort from another seed, on 25 random pairs of this sort, ended over 0.1 eV lower for 8 of 129 structures and as much higher for 1 (by at most 1.2 eV, or 11% of that one's binding against free atoms). It found 6 forms that the first hadn't, and missed 3. With a denser mesh (and a metal one layer thicker) or a wider sheet, the binding per atom of 12 clusters of four against free atoms moved by at most 0.09 eV (2%). Heaped less flat moved by at most 0.11 eV (10% of its mean size), but for one case whose new search missed the lowest heap, by 2.0 eV.", "doubts": ["Some of these results are doubtful; see the notes after them."], "energies_eV": {"heaped less flat, for the whole cluster (positive if flat is lower)": {"r²SCAN+rVV10": -0.02, "RPBE": -0.05, "PBEsol": -0.04}, "binding per atom, against lone adatoms": {"r²SCAN+rVV10": 0.3, "RPBE": 0.2, "PBEsol": 0.31}, "binding of the last atom, against a lone adatom": {"r²SCAN+rVV10": 0.46, "RPBE": 0.35, "PBEsol": 0.53}, "binding per atom, against free atoms": {"r²SCAN+rVV10": 2.87, "RPBE": 2.12, "PBEsol": 2.94}, "binding against two clusters, of 4 and 2 atoms": {"r²SCAN+rVV10": 0.33, "RPBE": 0.2, "PBEsol": 0.34}, "binding against two clusters, of 3 and 3 atoms": {"r²SCAN+rVV10": 0.62, "RPBE": 0.52, "PBEsol": 0.6}}, "agreement_on_the_sign": {"heaped less flat, for the whole cluster (positive if flat is lower)": "too close to tell, as a value is within 0.05 eV of zero", "binding per atom, against lone adatoms": "all 3 methods agree"}, "reacted_over_the_lowest_intact_in_r²SCAN+rVV10_eV": 0.05, "structures_in_r²SCAN+rVV10": {"surface_cell_ang": [[12.55, 0.0], [-1.76, 12.49]], "flat": {"shape": "planar", "raised_atoms": 0, "distances_between_neighbours_ang": [2.92, 2.97, 2.98, 2.98, 3.01, 3.15], "each_atom's_nearest_in_the_slab_ang": ["Si 2.73, Si 2.83, Ti 3.13", "Si 2.84, Ti 2.94", "Si 2.82, Si 2.86, Ti 3.01", "Si 2.75, Si 2.76, Ti 3.05", "Si 2.75, Si 2.82, Ti 3.05", "Si 2.69, Si 2.83, Ti 3.04"], "heights_over_the_clean_slab's_highest_atom_but_H_ang": [2.35, 2.48, 2.33, 2.29, 2.34, 2.32], "largest_move_of_a_slab_atom_but_H_ang": 0.26, "bader_charge_e": 0.08, "atoms'_Hirshfeld_moments_muB": [0.0, 0.0, 0.0, 0.0, 0.0, 0.0], "moment_of_the_cell_muB": 0.0, "work_function_eV": 4.28, "binding_within_the_cluster_lifted_off_and_frozen_eV": 7.55, "binding_of_that_frozen_cluster_to_the_slab_eV": 9.64, "distance_to_its_periodic_image_ang": 5.5, "atoms_from_its_middle_ang": ["In 0.53 2.66 -0.01", "In 1.22 -0.41 0.13", "In -2.95 -1.04 -0.02", "In -2.37 1.87 -0.06", "In -0.55 -2.81 -0.01", "In 4.13 -0.26 -0.03"], "nearest_slab_atoms_ang": ["Si 5.23 -1.04 -2.36", "Si 1.67 2.08 -2.42", "Si 0.77 -2.52 -2.41", "Si -3.02 0.55 -2.39", "Si -1.05 2.66 -2.35", "Si -1.98 -2.23 -2.38", "Si 2.55 -0.48 -2.37", "Ti -0.30 0.01 -2.36", "Ti -4.66 -1.63 -2.43", "Ti 4.41 1.58 -2.43", "Ti -1.00 -4.71 -2.36", "Ti -3.83 3.14 -2.42", "Ti 0.83 4.68 -2.37"]}, "heaped": {"shape": "three-dimensional", "raised_atoms": 1, "distances_between_neighbours_ang": [2.9, 2.96, 3.04, 3.05, 3.07, 3.09, 3.11, 3.13, 3.16], "each_atom's_nearest_in_the_slab_ang": ["Si 2.77, Si 2.83, Ti 2.99", "Si 2.80, Si 2.85, Ti 2.98", "Si 2.85, Si 2.89, Ti 3.06", "Si 2.75, Si 2.79, Ti 2.96", "Ti 2.97", "Si 2.86, Si 2.92, Ti 3.09"], "heights_over_the_clean_slab's_highest_atom_but_H_ang": [2.31, 2.35, 2.41, 2.26, 3.01, 2.45], "largest_move_of_a_slab_atom_but_H_ang": 0.26, "bader_charge_e": -0.09, "atoms'_Hirshfeld_moments_muB": [0.0, 0.0, 0.0, 0.0, 0.0, 0.0], "moment_of_the_cell_muB": 0.0, "work_function_eV": 4.25, "binding_within_the_cluster_lifted_off_and_frozen_eV": 8.57, "binding_of_that_frozen_cluster_to_the_slab_eV": 8.63, "distance_to_its_periodic_image_ang": 7.3, "atoms_from_its_middle_ang": ["In 2.40 -1.52 -0.16", "In -0.52 -2.48 -0.12", "In 2.78 1.55 -0.06", "In -1.98 2.44 -0.20", "In 0.14 0.51 0.54", "In -2.81 -0.49 -0.01"], "nearest_slab_atoms_ang": ["Si -0.63 3.04 -2.52", "Si 2.91 -0.06 -2.45", "Si -2.80 1.00 -2.46", "Si -1.78 -1.66 -2.48", "Si 0.98 -2.16 -2.52", "Si 1.88 2.74 -2.48", "Ti -3.41 3.63 -2.51", "Ti 0.09 0.45 -2.43", "Ti -0.88 -4.20 -2.52", "Ti 3.80 -2.63 -2.55", "Ti 4.56 2.14 -2.47", "Ti -4.51 -1.06 -2.52"]}, "reacted": {"shape": "planar", "distances_between_neighbours_ang": [2.98, 2.98, 3.0, 3.03, 3.11, 3.11, 3.13, 3.13, 3.15], "each_atom's_nearest_in_the_slab_ang": ["Si 2.75, Si 2.86, Ti 3.03", "Si 2.80, Si 2.83, Ti 2.99", "Si 2.87, Si 2.88, Ti 3.00", "Ti 2.94", "Si 2.75, Si 2.85, Ti 2.98", "Si 2.82, Si 2.86, Ti 3.01"], "heights_over_the_clean_slab's_highest_atom_but_H_ang": [2.36, 2.34, 2.38, 2.97, 2.31, 2.4], "slab_bonds_parted": {"Si–Si": 1}, "largest_move_of_a_slab_atom_but_H_ang": 0.3, "bader_charge_e": -0.05, "atoms'_Hirshfeld_moments_muB": [0.0, 0.0, 0.0, 0.2, 0.0, 0.0], "moment_of_the_cell_muB": 0.5, "work_function_eV": 4.16, "distance_to_its_periodic_image_ang": 7.3, "atoms_from_its_middle_ang": ["In -1.18 -3.01 -0.10", "In 1.85 -2.14 -0.12", "In 2.40 0.84 -0.08", "In -0.48 -0.17 0.51", "In -2.74 1.65 -0.15", "In 0.15 2.83 -0.06"], "nearest_slab_atoms_ang": ["Si -3.25 0.26 -2.47", "Si -2.34 -2.22 -2.46", "Si 2.37 -0.72 -2.49", "Si 1.38 2.07 -2.48", "Si 0.41 -2.80 -2.47", "Si -1.31 2.44 -2.49", "Ti -0.42 -0.15 -2.43", "Ti -4.08 2.91 -2.49", "Ti 3.21 -3.28 -2.53", "Ti 4.07 1.45 -2.51", "Ti 0.45 4.58 -2.49", "Ti -1.44 -4.85 -2.48"]}}, "lone_adatom": {"binding_against_the_free_atom_eV": {"r²SCAN+rVV10": 2.57, "RPBE": 1.91, "PBEsol": 2.63}, "in_r²SCAN+rVV10": {"each_atom's_nearest_in_the_slab_ang": ["Si 2.69, Si 2.71"], "heights_over_the_clean_slab's_highest_atom_but_H_ang": [2.25], "largest_move_of_a_slab_atom_but_H_ang": 0.16, "bader_charge_e": 0.03, "atoms'_Hirshfeld_moments_muB": [0.0], "moment_of_the_cell_muB": 0.0, "work_function_eV": 4.05}}, "free_atom's_unpaired_electrons": {"r²SCAN+rVV10": 1.0, "RPBE": 1.0, "PBEsol": 1.0}, "clean_slab_in_r²SCAN+rVV10": {"work_function_eV": 3.84}, "other_runs": "Those of the lone adatom, the clean slab and the other references are in this pair's record of two atoms, and each smaller cluster's in its own.", "notes_on_the_results": {"doubts": ["With 1, 2 and 3 In a reacted structure lies lower in r²SCAN+rVV10, so the intact ones that the energies use are only metastable."]}, "run_times": ["relaxations with a learned potential, and not DFT, 5 runs (102 atoms): 1 to 21 s each on one shared H100.", "search for a cluster's structures on the learned potential PET-MAD-S v1.6.0 (102 atoms): 923 s on 8 vCPUs (AMD EPYC).", "search for a cluster's structures on the learned potential PET-OMat-S v1.0.0 (102 atoms): 395 s on 8 vCPUs (AMD EPYC).", "r²SCAN+rVV10 points of a first look at a cluster, in the DFT code, 9 runs (102 atoms): 10 to 11 s each on one H100.", "r²SCAN+rVV10 points of a first look at a cluster (first steps chosen on PET-MAD-S v1.6.0, corrected to them), in the DFT code, 12 runs (102 atoms): 19 to 28 s each on one H100.", "r²SCAN+rVV10 points of a first look at a cluster (first steps chosen on PET-OMat-S v1.0.0, corrected to them), in the DFT code, 5 runs (102 atoms): 17 to 22 s each on one H100.", "r²SCAN+rVV10 points that relax a cluster (first steps chosen on PET-MAD-S v1.6.0, corrected to them), in the DFT code, 2 runs (102 atoms): 21 to 27 s each on one H100.", "r²SCAN+rVV10 points that relax a cluster (first steps chosen on PET-OMat-S v1.0.0, corrected to them), in the DFT code (102 atoms): 19 s on one H100.", "r²SCAN+rVV10 points that relax a cluster, with the search for lower states (first steps chosen on PET-MAD-S v1.6.0, corrected to them), in the DFT code, 2 runs (102 atoms): 58 to 80 s each on one H100.", "r²SCAN+rVV10 points that relax a cluster, with the search for lower states, in the DFT code (102 atoms): 51 s on one H100.", "r²SCAN+rVV10 points that relax a cluster, with the search for lower states (first steps chosen on PET-OMat-S v1.0.0, corrected to them), in the DFT code (102 atoms): 60 s on one H100.", "RPBE points that relax a cluster, with the search for lower states (first steps chosen on PET-MAD-S v1.6.0, corrected to them), in the DFT code (102 atoms): 37 s on one H100.", "PBEsol points that relax a cluster, with the search for lower states (first steps chosen on PET-MAD-S v1.6.0, corrected to them), in the DFT code (102 atoms): 34 s on one H100.", "r²SCAN+rVV10 single points of a cluster lifted off its slab, with the search for lower states, in the DFT code, 2 runs (6 atoms): 14 to 16 s each on one H100.", "RPBE points that relax a cluster, with the search for lower states (first steps chosen on PET-OMat-S v1.0.0, corrected to them), in the DFT code (102 atoms): 36 s on one H100.", "PBEsol points that relax a cluster, with the search for lower states (first steps chosen on PET-OMat-S v1.0.0, corrected to them), in the DFT code (102 atoms): 32 s on one H100."]}